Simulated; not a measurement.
{"material": "I4/mmm Pt₂Si(100) on Fm-3m PbSe(100)", "family": "metals on semiconductors and insulators", "design": {"substrate": "PbSe", "film": "Pt2Si", "fit": 1}, "method": "One abrupt interface between two stoichiometric slabs in vacuum, at 0 K, with the film strained to the substrate. Indices are on the axes of each space group's standard setting. Each crystal was relaxed beforehand in r²SCAN+rVV10 in VASP. The learned potential PET-MAD ranked its faces and endings, and with D3 chose the arrangement, and but for magnetic metals and some other magnets set the film's thinning and inner displacements and each slab's far face, which DFT holds as they are. r²SCAN+rVV10 in our DFT code (PAW, 480 eV, dipole correction) relaxed up to 6 Å on each side of the interface, and the same atoms of each slab alone, for up to three pairs of endings. The values are those of the pair with the highest work of separation less the cost of its two cuts, which is the potential's less what the bare slabs gain in DFT. Band edges are those of the unstrained bulk crystals in HSE06, plus any spin–orbit shift, lined up by the atoms' potentials in each slab's middle, and followed to the interface along any field there. The spin–orbit shifts of PbSe are HSE06's own, on that build. They're how far the whole zone's edges move, against the mean potential, when the coupling is turned on.", "check_against_measurements": {"summary": "The barriers were compared with published measurements on 249 pairs, whatever face was measured and with a pair's two barriers related by its measured gap, and were 0.45 eV off for electrons and 0.53 for holes (root mean square), with the largest misses on wide gaps. Their differences between two substrates under one metal beat predicting none, though for electrons only narrowly without the gaps of over 5 eV, but those between two metals on one substrate didn't: they were 0.44 eV off against 0.38, though 70% of those measured at 0.2 eV or more had the right sign. The works were compared with those of 62 pairs, mostly from liquid drops on ceramics or glass and then raised by 28% (the median by which the solid metals' calculated surface energies exceed their liquids' measured surface tensions), and were 0.76 J/m² too high on average, most of all on nitrides, SiC and diamond, and their differences were worse than predicting none (1.04 against 0.54 J/m²). The dipole is unchecked. Where two metals' barriers were calculated to differ by 0.65 eV or more, the measured difference was typically a third of that, so a ranking of metals is the calculation's, and may not hold in real contacts. The 25 electron barriers that were calculated at 0.6 eV or less, with 1.5 eV or more for holes, were 0.5 eV too low on average. About a fifth of the library was added after this comparison: most of its magnets, ordered alloys and semimetals, every crystal of over 24 atoms, and those with Pr, Nd or a noble gas. Eleven electron barriers with those metals, seven of them Cr's, were then 0.77 eV off, or 0.43 without Cr on BN, which was 2.2 eV too low. Three more were stopped unfinished.", "properties": {"electron barrier": {"bar": "missed, with an error in a change of substrate of 0.63 eV, against a bar of 0.40 and 1.31 for predicting no change", "least_change_taken_as_resolved": "0.65 eV"}, "hole barrier": {"bar": "missed, with an error in a change of substrate of 0.80 eV, against a bar of 0.40 and 1.71 for predicting no change", "least_change_taken_as_resolved": "0.8 eV"}}, "failed": {"a barrier's change between two metals on one substrate": "an error of 0.44 eV, against a bar of 0.40 and 0.38 for predicting no change", "work of separation": "an error in a change of 1.04 J/m², against a bar of 0.45 and 0.54 for predicting no change"}}, "known_limit": "Against measurements of liquid metals on crystals with a gap, this method's works of separation did worse than predicting no change. They are those of ideal, clean faces, and can be many times the measured ones, above all on diamond, SiC and nitrides. Our DFT code often warns that a k-mesh, which is shifted off Γ, lacks the crystal's symmetry. For 107 bulk crystals with that warning, the HSE06 gaps were within 0.1 eV of VASP's. Its effect on the slabs is untested.", "warnings": ["Nothing tests how far the two crystals would react in time, or whether this interface could be grown. Other faces, endings or oxygen contents can give very different values."], "caution": "Some of these results are doubtful; see the notes after them.", "substrate": {"formula": "PbSe", "space_group": "Fm-3m", "lattice_lengths_A": [6.145, 6.145, 6.145], "face": "(100)", "cells_in_the_ending": 1, "outer_planes_before_relaxing": "PbSe, PbSe at 3.1 Å", "on_the_relaxed_bare_face": "each element's outermost atom lies at a depth of 0.0 Å for Se and 0.1 Å for Pb", "hse06_gap_eV": 0.15, "r2scan_rvv10_gap_without_spin_orbit_coupling_eV": 0.57, "spin_orbit_coupling_included": true, "bare_ionisation_energy_eV": 4.51, "bare_electron_affinity_eV": 4.36}, "film": {"formula": "Pt2Si", "space_group": "I4/mmm", "lattice_lengths_A": [3.938, 3.938, 5.954], "face": "(100)", "cells_in_the_ending": 1, "outer_planes_before_relaxing": "Pt₂Si, Pt₂Si at 2.0 Å", "on_the_relaxed_bare_face": "each element's outermost atom lies at a depth of 0.0 Å for Si and 0.1 Å for Pt", "note": "The lattice lengths are the unstrained crystal's, and the bare levels the strained film's.", "bare_work_function_eV": 5.41}, "fit": "3 cells of Pt₂Si(100) on 4 of PbSe(100), with [001] along [001], in 75.5 Å² and 118 atoms; the film is strained by +4.0% and +3.2% in the plane and −4.7% along its normal", "values": {"electron_barrier_eV": -0.06, "hole_barrier_eV": 0.21, "work_of_separation_J_per_m2": 1.17, "shortest_distance_across_A": 2.55, "interface_dipole_eV": 1.11}, "standard_errors": {"electron_barrier_eV": 0.06, "hole_barrier_eV": 0.06, "interface_dipole_eV": 0.06}, "definitions": {"electron_barrier_eV": "The substrate's conduction edge less the Fermi level.", "hole_barrier_eV": "The Fermi level less the substrate's valence edge.", "work_of_separation_J_per_m2": "The energy to part the interface into two relaxed slabs, with the film still strained.", "shortest_distance_across_A": "The shortest distance between an atom of the substrate and one of the film.", "interface_dipole_eV": "How far joining raises the film's levels against the substrate's, from where a common vacuum level puts them.", "standard_errors": "Rough allowances for tied endings, a field in a slab, charge in r²SCAN's bands or a semimetal's gap on the k-mesh. They aren't statistical, and leave out the method's own error."}, "search": ["the learned potential PET-MAD, with D3's dispersion, relaxed 32 placings, and has a work of separation of 1.25 J/m² for this one", "PbSe ends, before relaxing and in one cell of its face, in PbSe, PbSe at 3.1 Å", "Pt₂Si ends, before relaxing and in one cell of its face, in Pt₂Si, Pt₂Si at 2.0 Å"], "other_endings": [], "bonding": "shortest distance across 2.55 Å (Pt–Se, the film's atom first); contacts within 1.17 times their covalent radii and 0.7 Å of both atoms' shortest: Pt–Se 4.0 per nm² at 2.55–2.63 Å, Pt–Pb 6.6 per nm² at 2.78–3.22 Å", "structure": {"cell_A": [[4.345, 4.345, 0.0], [-8.69, 8.69, 0.0], [0.0, 0.0, 48.0]], "symbols": "Pb Se Pb Se Pb Se Pb Se Pb Se Pb Se Pb Se Pb Se Pb Se Pb Se Pb Se Pb Se Pb Se Pb Se Pb Se Pb Se Pb Se Pb Se Pb Se Pb Se Pb Se Pb Se Pb Se Pb Se Pb Se Pb Se Pb Se Pb Se Pb Se Pb Se Pb Se Pb Se Pt Pt Si Pt Pt Si Pt Pt Si Pt Pt Si Pt Pt Si Pt Pt Si Pt Pt Si Pt Pt Si Pt Pt Si Pt Pt Si Pt Pt Si Pt Pt Si Pt Pt Si Pt Pt Si Pt Pt Si Pt Pt Si Pt Pt Si Pt Pt Si", "substrate_atoms": 64, "positions_from_the_learned_potential_A": [[-2.18, 6.52, 7.3], [-0.0, 8.68, 7.28], [-0.0, 8.69, 10.18], [-2.18, 6.51, 10.18], [-2.17, 6.52, 13.38], [-4.35, 4.35, 13.38], [-4.35, 4.35, 16.46], [-2.17, 6.52, 16.46], [-2.17, 6.52, 19.53], [-4.35, 4.35, 19.53], [-4.35, 4.35, 22.6], [-2.17, 6.52, 22.6], [-2.19, 6.5, 25.68], [-4.32, 4.33, 25.61], [-0.12, 8.63, 28.82], [-2.14, 6.47, 28.87], [-2.18, 10.86, 7.3], [-4.35, 8.68, 7.28], [-4.35, 8.69, 10.18], [-2.18, 10.86, 10.18], [-6.52, 6.52, 13.38], [-4.35, 8.69, 13.38], [-4.35, 8.69, 16.46], [-6.52, 6.52, 16.46], [-6.52, 6.52, 19.53], [-4.35, 8.69, 19.53], [-4.35, 8.69, 22.6], [-6.52, 6.52, 22.6], [-6.49, 6.52, 25.7], [-4.34, 8.68, 25.58], [-4.2, 8.75, 28.85], [-6.47, 6.57, 28.56], [2.17, 2.17, 7.3], [-4.35, 13.03, 7.28], [4.34, 4.34, 10.18], [2.17, 2.17, 10.18], [2.17, 2.17, 13.38], [0.0, 0.0, 13.38], [0.0, 0.0, 16.46], [2.17, 2.17, 16.46], [2.17, 2.17, 19.53], [0.0, 0.0, 19.53], [0.0, 0.0, 22.6], [2.17, 2.17, 22.6], [-6.5, 10.8, 25.7], [-8.68, 8.69, 25.61], [-4.37, 12.88, 28.83], [-6.44, 10.8, 28.9], [2.17, 6.52, 7.3], [-0.0, 4.34, 7.28], [-0.0, 4.34, 10.18], [2.17, 6.51, 10.18], [-2.17, 2.17, 13.38], [0.0, 4.35, 13.38], [0.0, 4.35, 16.46], [-2.17, 2.17, 16.46], [-2.17, 2.17, 19.53], [0.0, 4.35, 19.53], [0.0, 4.35, 22.6], [-2.17, 2.17, 22.6], [2.17, 6.49, 25.66], [-0.01, 4.32, 25.61], [0.06, 4.33, 28.87], [2.07, 6.44, 28.78], [-4.23, 8.61, 40.65], [-2.3, 10.54, 40.65], [-4.71, 11.02, 40.72], [-3.57, 12.16, 38.85], [-5.85, 9.88, 38.85], [-5.43, 7.4, 38.98], [-4.33, 8.5, 37.01], [-2.2, 10.64, 37.01], [-4.71, 11.02, 37.01], [-3.61, 12.12, 35.13], [-5.79, 9.89, 35.14], [-5.44, 7.4, 35.13], [-4.3, 8.53, 33.23], [-2.24, 10.6, 33.29], [-4.71, 11.01, 33.15], [-7.83, 7.96, 31.51], [-5.76, 9.86, 31.26], [-5.45, 7.38, 31.46], [1.57, 2.81, 40.65], [3.49, 4.74, 40.65], [1.08, 5.23, 40.72], [2.23, 6.37, 38.85], [-0.06, 4.08, 38.85], [0.36, 1.61, 38.98], [1.46, 2.71, 37.01], [3.6, 4.84, 37.01], [1.08, 5.23, 37.01], [2.2, 6.34, 35.18], [-0.03, 4.11, 35.13], [0.38, 1.6, 35.15], [1.56, 2.73, 33.32], [3.52, 4.82, 33.34], [1.1, 5.24, 33.19], [2.22, 6.31, 31.33], [-0.18, 3.97, 31.59], [0.36, 1.62, 31.59], [-1.33, 5.71, 40.65], [0.6, 7.64, 40.65], [-1.81, 8.12, 40.72], [-0.67, 9.27, 38.85], [-2.96, 6.98, 38.85], [-2.54, 4.5, 38.98], [-1.43, 5.61, 37.01], [0.7, 7.74, 37.01], [-1.81, 8.12, 37.01], [-0.71, 9.22, 35.13], [-2.94, 7.04, 35.14], [-2.55, 4.52, 35.15], [-1.42, 5.71, 33.32], [0.68, 7.65, 33.34], [-1.84, 8.13, 33.15], [-4.85, 5.01, 31.53], [-2.98, 7.1, 31.25], [-2.52, 4.49, 31.61]], "relaxed_positions_A": [[-2.18, 6.52, 7.3], [-0.0, 8.68, 7.28], [-0.0, 8.69, 10.18], [-2.18, 6.51, 10.18], [-2.17, 6.52, 13.38], [-4.35, 4.35, 13.38], [-4.35, 4.35, 16.46], [-2.17, 6.52, 16.46], [-2.17, 6.52, 19.53], [-4.35, 4.35, 19.53], [-4.35, 4.35, 22.6], [-2.17, 6.52, 22.6], [-2.18, 6.5, 25.64], [-4.33, 4.32, 25.62], [-0.09, 8.62, 28.79], [-2.17, 6.48, 28.86], [-2.18, 10.86, 7.3], [-4.35, 8.68, 7.28], [-4.35, 8.69, 10.18], [-2.18, 10.86, 10.18], [-6.52, 6.52, 13.38], [-4.35, 8.69, 13.38], [-4.35, 8.69, 16.46], [-6.52, 6.52, 16.46], [-6.52, 6.52, 19.53], [-4.35, 8.69, 19.53], [-4.35, 8.69, 22.6], [-6.52, 6.52, 22.6], [-6.46, 6.54, 25.68], [-4.33, 8.68, 25.63], [-4.17, 8.79, 28.81], [-6.41, 6.6, 28.62], [2.17, 2.17, 7.3], [-4.35, 13.03, 7.28], [4.34, 4.34, 10.18], [2.17, 2.17, 10.18], [2.17, 2.17, 13.38], [0.0, 0.0, 13.38], [0.0, 0.0, 16.46], [2.17, 2.17, 16.46], [2.17, 2.17, 19.53], [0.0, 0.0, 19.53], [0.0, 0.0, 22.6], [2.17, 2.17, 22.6], [-6.51, 10.81, 25.64], [-8.69, 8.68, 25.62], [-4.39, 12.89, 28.78], [-6.47, 10.75, 28.89], [2.17, 6.52, 7.3], [-0.0, 4.34, 7.28], [-0.0, 4.34, 10.18], [2.17, 6.51, 10.18], [-2.17, 2.17, 13.38], [0.0, 4.35, 13.38], [0.0, 4.35, 16.46], [-2.17, 2.17, 16.46], [-2.17, 2.17, 19.53], [0.0, 4.35, 19.53], [0.0, 4.35, 22.6], [-2.17, 2.17, 22.6], [2.18, 6.5, 25.63], [-0.01, 4.31, 25.63], [0.01, 4.29, 28.85], [2.09, 6.4, 28.77], [-4.23, 8.62, 40.66], [-2.3, 10.55, 40.66], [-4.71, 11.04, 40.73], [-3.57, 12.18, 38.85], [-5.85, 9.89, 38.85], [-5.43, 7.42, 38.99], [-4.33, 8.52, 37.01], [-2.2, 10.65, 37.01], [-4.71, 11.04, 37.02], [-3.62, 12.13, 35.12], [-5.79, 9.91, 35.13], [-5.45, 7.4, 35.13], [-4.33, 8.53, 33.23], [-2.23, 10.63, 33.27], [-4.7, 11.01, 33.15], [-7.86, 7.96, 31.47], [-5.78, 9.87, 31.27], [-5.45, 7.4, 31.41], [1.57, 2.83, 40.66], [3.49, 4.76, 40.66], [1.08, 5.24, 40.73], [2.23, 6.39, 38.85], [-0.06, 4.1, 38.85], [0.36, 1.62, 38.99], [1.46, 2.73, 37.01], [3.6, 4.86, 37.01], [1.08, 5.24, 37.02], [2.19, 6.35, 35.16], [-0.01, 4.15, 35.12], [0.38, 1.61, 35.15], [1.56, 2.74, 33.31], [3.54, 4.86, 33.31], [1.09, 5.25, 33.18], [2.2, 6.34, 31.32], [-0.19, 3.97, 31.6], [0.37, 1.63, 31.55], [-1.33, 5.73, 40.66], [0.6, 7.65, 40.66], [-1.81, 8.14, 40.73], [-0.67, 9.28, 38.85], [-2.96, 7.0, 38.85], [-2.54, 4.52, 38.99], [-1.43, 5.62, 37.01], [0.7, 7.76, 37.01], [-1.81, 8.14, 37.02], [-0.73, 9.23, 35.11], [-2.94, 7.06, 35.13], [-2.54, 4.54, 35.15], [-1.42, 5.72, 33.31], [0.7, 7.68, 33.32], [-1.84, 8.15, 33.14], [-4.87, 5.02, 31.51], [-2.97, 7.09, 31.27], [-2.53, 4.52, 31.56]], "largest_force_eV_per_A": 0.024}, "notes_on_the_results": {"warnings": ["Spin–orbit coupling may close or invert PbSe's gap, so its edges may be out by a few tenths of an eV.", "A negative barrier's size isn't reliable, since the edges were corrected after the charge had settled, and the k-mesh misses the band's extremum. It means that there is little or no barrier, and that the other is about the gap.", "The comparison with measurements had no search of the whole zone, and took every spin–orbit shift from r²SCAN, so it doesn't test how the edges of PbSe are found here."]}, "run_times": ["structure search with the learned potential PET-MAD and D3 (118 atoms): 127 s on 16 vCPUs (Intel Xeon).", "r²SCAN+rVV10 potentials and edges of a bulk crystal in our DFT code (2 atoms): 4 s on 16 vCPUs (AMD EPYC).", "HSE06 band edges of a bulk crystal in our DFT code (2 atoms): 6 s on 16 vCPUs (AMD EPYC).", "r²SCAN+rVV10 relaxation of a slab in our DFT code, 3 runs (54 to 118 atoms): 60 to 397 s each on 16 vCPUs (AMD EPYC).", "r²SCAN+rVV10 single point of a slab in our DFT code (118 atoms): 332 s on 60 vCPUs (Intel Xeon).", "r²SCAN+rVV10 single point of a slab in our DFT code, 2 runs (54 to 64 atoms): 64 to 72 s each on 16 vCPUs (AMD EPYC).", "HSE06 band edges of PbSe, at listed points and over the zone, in our DFT code (2 atoms): 9 s on 16 vCPUs (Intel Xeon).", "HSE06 band edges of PbSe over the zone, without and with spin–orbit coupling, each started from r²SCAN, in our DFT code (2 atoms): 41 s on 16 vCPUs (Intel Xeon)."]}